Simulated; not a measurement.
{"material": "Pca2₁ CoAsS(010) on P2₁/c ZnAs₂(100)", "family": "junctions of semiconductors and insulators", "design": {"substrate": "ZnAs2", "film": "CoAsS", "fit": 1}, "method": "One abrupt interface between two stoichiometric slabs in vacuum, at 0 K, with the film strained to the substrate. Indices are on the axes of each space group's standard setting. Each crystal was relaxed beforehand in r²SCAN+rVV10 in VASP. The learned potential PET-MAD ranked its faces and endings, and with D3 chose the arrangement, and but for magnetic metals and some other magnets set the film's thinning and inner displacements and each slab's far face, which DFT holds as they are. r²SCAN+rVV10 in our DFT code (PAW, 480 eV, dipole correction) relaxed up to 6 Å on each side of the interface, and the same atoms of each slab alone, for up to three pairs of endings. The values are those of the pair with the highest work of separation less the cost of its two cuts, which is the potential's less what the bare slabs gain in DFT. Band edges are those of the unstrained bulk crystals in HSE06, plus any spin–orbit shift from r²SCAN in VASP, lined up by the atoms' potentials in each slab's middle, and followed to the interface along any field there.", "check_against_measurements": {"summary": "The valence offsets were compared with published measurements on 103 pairs, whatever face was measured, and the conduction offsets on 40, many of them derived from measured gaps. They were 0.91 and 0.93 eV off (root mean square). Half of the valence offsets were within 0.38 eV, but 19 missed by over 1 eV, and the worst by 3.9 eV. Sorted afterwards, those with a face that is said to be made neutral by a partly filled plane, or with a warning of a field, did no better than predicting no change, and those with a gap of over 6 eV were about 1.2 eV off. The work and the dipole are unchecked. About a fifth of the library was added after this comparison: most of its magnets, ordered alloys and semimetals, every crystal of over 24 atoms, and those with Pr, Nd or a noble gas.", "properties": {"valence offset": {"bar": "missed, with a mean error in a change of 0.92 eV, against a bar of 0.35 and 1.76 for predicting no change", "least_change_taken_as_resolved": "0.95 eV"}, "conduction offset": {"bar": "missed, with a mean error in a change of 0.70 eV, against a bar of 0.35 and 1.42 for predicting no change", "least_change_taken_as_resolved": "0.95 eV"}}}, "warnings": ["Nothing tests how far the two crystals would react in time, or whether this interface could be grown. Other faces, endings or oxygen contents can give very different values."], "substrate": {"formula": "ZnAs2", "space_group": "P2_1/c", "lattice_lengths_A": [9.262, 7.651, 7.978], "face": "(100)", "cells_in_the_ending": 1, "outer_planes_before_relaxing": "Zn₂As₂, As₄ at 1.3 Å, Zn₂As₂ at 2.8 Å", "on_the_relaxed_bare_face": "each element's outermost atom lies at a depth of 0.0 Å for As and 0.5 Å for Zn", "hse06_gap_eV": 0.88, "r2scan_rvv10_gap_without_spin_orbit_coupling_eV": 0.49, "spin_orbit_coupling_included": true, "bare_ionisation_energy_eV": 4.61, "bare_electron_affinity_eV": 3.73}, "film": {"formula": "CoAsS", "space_group": "Pca2_1", "lattice_lengths_A": [5.544, 5.55, 5.539], "face": "(010)", "cells_in_the_ending": 1, "outer_planes_before_relaxing": "S₂, Co₂ at 0.6 Å, As₂ at 1.3 Å, As₂ at 2.8 Å", "on_the_relaxed_bare_face": "each element's outermost atom lies at a depth of 0.0 Å for S, 0.7 Å for Co and 1.2 Å for As", "note": "The lattice lengths are the unstrained crystal's, and the bare levels the strained film's.", "hse06_gap_eV": 1.78, "r2scan_rvv10_gap_without_spin_orbit_coupling_eV": 1.12, "spin_orbit_coupling_included": true, "bare_ionisation_energy_eV": 6.12, "bare_electron_affinity_eV": 4.33}, "fit": "2 cells of CoAsS(010) on 1 of ZnAs₂(100), with [10-1] along [010], in 61.0 Å² and 168 atoms; the film is strained by +1.8% and −2.4% in the plane and +0.2% along its normal", "values": {"valence_offset_eV": -0.77, "conduction_offset_eV": 0.13, "work_of_separation_J_per_m2": 0.95, "shortest_distance_across_A": 2.4, "interface_dipole_eV": 0.74, "alignment": "between types I and II, as the two conduction edges are nearly level"}, "standard_errors": {}, "definitions": {"valence_offset_eV": "The film's valence edge less the substrate's.", "conduction_offset_eV": "The film's conduction edge less the substrate's.", "work_of_separation_J_per_m2": "The energy to part the interface into two relaxed slabs, with the film still strained.", "shortest_distance_across_A": "The shortest distance between an atom of the substrate and one of the film.", "interface_dipole_eV": "How far joining raises the film's levels against the substrate's, from where a common vacuum level puts them."}, "search": ["the learned potential PET-MAD, with D3's dispersion, relaxed 32 placings, and has a work of separation of 1.03 J/m² for this one", "ZnAs₂ ends, before relaxing and in one cell of its face, in Zn₂As₂, As₄ at 1.3 Å, Zn₂As₂ at 2.8 Å", "CoAsS ends, before relaxing and in one cell of its face, in S₂, Co₂ at 0.6 Å, As₂ at 1.3 Å, As₂ at 2.8 Å"], "other_endings": [], "bonding": "shortest distance across 2.40 Å (S–Zn, the film's atom first); contacts within 1.17 times their covalent radii and 0.7 Å of both atoms' shortest: S–Zn 1.6 per nm² at 2.40 Å, Co–As 3.3 per nm² at 2.46–2.48 Å, Co–Zn 1.6 per nm² at 2.82 Å", "structure": {"cell_A": [[7.651, 0.0, 0.0], [0.0, 7.978, 0.0], [0.0, 0.0, 61.44]], "symbols": "Zn Zn As As As As As As Zn Zn As As As As Zn Zn As As As As As As Zn Zn Zn Zn As As As As As As Zn Zn As As As As Zn Zn As As As As As As Zn Zn Zn Zn As As As As As As Zn Zn As As As As Zn Zn As As As As As As Zn Zn S S Co Co As As As As Co Co S S S S Co Co As As As As Co Co S S S S Co Co As As As As Co Co S S S S Co Co As As As As Co Co S S S S Co Co As As As As Co Co S S S S Co Co As As As As Co Co S S S S Co Co As As As As Co Co S S S S Co Co As As As As Co Co S S", "substrate_atoms": 72, "positions_from_the_learned_potential_A": [[4.9, 4.98, 7.45], [6.58, 0.99, 7.44], [4.22, 0.97, 6.9], [7.25, 4.96, 6.9], [3.85, 2.94, 8.32], [7.62, 6.94, 8.32], [3.89, 7.01, 8.38], [7.59, 3.02, 8.38], [1.9, 6.97, 9.78], [1.92, 2.98, 9.79], [5.69, 3.0, 9.94], [5.79, 6.99, 9.94], [1.95, 4.98, 11.12], [1.87, 0.99, 11.12], [5.75, 1.01, 11.29], [5.72, 4.99, 11.29], [3.74, 1.01, 12.68], [0.09, 5.0, 12.68], [3.77, 4.97, 12.72], [0.06, 0.98, 12.72], [3.25, 6.99, 14.01], [0.57, 3.0, 14.01], [3.05, 2.98, 14.04], [0.77, 6.97, 14.04], [4.6, 6.98, 16.05], [6.88, 2.99, 16.05], [4.4, 2.98, 16.08], [7.08, 6.96, 16.08], [3.88, 4.99, 17.37], [7.59, 1.01, 17.37], [3.91, 0.97, 17.41], [7.57, 4.96, 17.41], [1.91, 0.99, 18.83], [1.92, 4.98, 18.83], [5.7, 4.98, 18.96], [5.77, 0.99, 18.96], [1.95, 6.98, 20.17], [1.88, 2.99, 20.17], [5.74, 2.99, 20.3], [5.73, 6.98, 20.3], [3.74, 3.01, 21.72], [0.09, 7.0, 21.72], [3.77, 6.97, 21.76], [0.06, 2.98, 21.76], [3.25, 1.01, 23.05], [0.57, 5.0, 23.05], [3.05, 4.98, 23.09], [0.77, 0.99, 23.09], [4.6, 1.0, 25.09], [6.88, 4.99, 25.09], [4.4, 4.97, 25.12], [7.08, 0.98, 25.12], [3.88, 6.99, 26.41], [7.59, 3.0, 26.41], [3.91, 2.97, 26.45], [7.57, 6.96, 26.45], [1.9, 2.97, 27.86], [1.92, 6.96, 27.85], [5.7, 6.99, 28.0], [5.78, 3.01, 28.01], [2.08, 0.97, 29.19], [1.76, 4.97, 29.2], [5.72, 5.01, 29.36], [5.76, 1.0, 29.32], [3.68, 5.03, 30.65], [0.13, 0.94, 30.63], [3.89, 1.0, 30.85], [7.61, 5.0, 30.88], [3.29, 3.07, 32.06], [0.61, 7.05, 32.16], [3.12, 6.96, 32.08], [0.84, 2.91, 31.89], [2.73, 7.67, 54.53], [3.7, 2.67, 54.54], [5.6, 1.8, 53.85], [1.92, 1.65, 53.85], [0.85, 3.69, 53.33], [7.56, 0.66, 53.33], [1.82, 6.64, 51.78], [2.76, 1.69, 51.77], [7.6, 3.67, 51.07], [3.7, 3.73, 51.08], [1.81, 4.74, 50.47], [0.88, 1.69, 50.48], [2.81, 7.68, 49.03], [3.71, 2.76, 49.03], [5.62, 1.73, 48.41], [1.84, 1.67, 48.42], [0.82, 3.68, 47.7], [7.55, 0.64, 47.69], [1.81, 6.62, 46.25], [2.73, 1.69, 46.25], [7.58, 3.67, 45.52], [3.7, 3.72, 45.53], [1.8, 4.75, 44.91], [0.89, 1.69, 44.92], [2.81, 7.68, 43.47], [3.71, 2.76, 43.47], [5.62, 1.73, 42.85], [1.84, 1.67, 42.86], [0.82, 3.68, 42.13], [7.55, 0.64, 42.13], [1.81, 6.62, 40.69], [2.73, 1.69, 40.68], [7.58, 3.67, 39.96], [3.7, 3.72, 39.97], [1.8, 4.75, 39.34], [0.89, 1.69, 39.35], [2.81, 7.68, 37.92], [3.72, 2.75, 37.9], [5.62, 1.72, 37.29], [1.86, 1.67, 37.3], [0.84, 3.69, 36.65], [7.54, 0.63, 36.57], [1.83, 6.65, 35.12], [2.79, 1.67, 35.07], [7.62, 3.65, 34.55], [3.69, 3.73, 34.4], [1.76, 4.68, 33.95], [0.78, 1.72, 33.95], [6.56, 3.68, 54.53], [7.53, 6.66, 54.54], [1.78, 5.79, 53.85], [5.74, 5.64, 53.85], [4.67, 7.68, 53.33], [3.73, 4.65, 53.33], [5.65, 2.65, 51.78], [6.58, 5.68, 51.77], [3.77, 7.66, 51.07], [7.53, 7.72, 51.08], [5.63, 0.75, 50.47], [4.71, 5.68, 50.48], [6.63, 3.69, 49.03], [7.54, 6.75, 49.03], [1.79, 5.71, 48.41], [5.67, 5.66, 48.42], [4.65, 7.67, 47.7], [3.72, 4.63, 47.69], [5.63, 2.63, 46.25], [6.56, 5.67, 46.25], [3.75, 7.66, 45.52], [7.53, 7.71, 45.53], [5.63, 0.76, 44.91], [4.72, 5.68, 44.92], [6.63, 3.69, 43.47], [7.54, 6.75, 43.47], [1.79, 5.71, 42.85], [5.67, 5.66, 42.86], [4.65, 7.67, 42.13], [3.72, 4.63, 42.13], [5.63, 2.63, 40.69], [6.56, 5.67, 40.68], [3.75, 7.66, 39.96], [7.53, 7.71, 39.97], [5.63, 0.76, 39.34], [4.72, 5.68, 39.35], [6.61, 3.68, 37.91], [7.54, 6.74, 37.9], [1.8, 5.72, 37.32], [5.68, 5.67, 37.29], [4.67, 7.67, 36.61], [3.74, 4.62, 36.56], [5.63, 2.62, 35.02], [6.58, 5.68, 35.04], [3.81, 7.63, 34.5], [7.53, 7.71, 34.39], [5.59, 0.67, 33.78], [4.65, 5.69, 33.78]], "relaxed_positions_A": [[4.9, 4.98, 7.45], [6.58, 0.99, 7.44], [4.22, 0.97, 6.9], [7.25, 4.96, 6.9], [3.85, 2.94, 8.32], [7.62, 6.94, 8.32], [3.89, 7.01, 8.38], [7.59, 3.02, 8.38], [1.9, 6.97, 9.78], [1.92, 2.98, 9.79], [5.69, 3.0, 9.94], [5.79, 6.99, 9.94], [1.95, 4.98, 11.12], [1.87, 0.99, 11.12], [5.75, 1.01, 11.29], [5.72, 4.99, 11.29], [3.74, 1.01, 12.68], [0.09, 5.0, 12.68], [3.77, 4.97, 12.72], [0.06, 0.98, 12.72], [3.25, 6.99, 14.01], [0.57, 3.0, 14.01], [3.05, 2.98, 14.04], [0.77, 6.97, 14.04], [4.6, 6.98, 16.05], [6.88, 2.99, 16.05], [4.4, 2.98, 16.08], [7.08, 6.96, 16.08], [3.88, 4.99, 17.37], [7.59, 1.01, 17.37], [3.91, 0.97, 17.41], [7.57, 4.96, 17.41], [1.91, 0.99, 18.83], [1.92, 4.98, 18.83], [5.7, 4.98, 18.96], [5.77, 0.99, 18.96], [1.95, 6.98, 20.17], [1.88, 2.99, 20.17], [5.74, 2.99, 20.3], [5.73, 6.98, 20.3], [3.74, 3.01, 21.72], [0.09, 7.0, 21.72], [3.77, 6.97, 21.76], [0.06, 2.98, 21.76], [3.25, 1.01, 23.05], [0.57, 5.0, 23.05], [3.05, 4.98, 23.09], [0.77, 0.99, 23.09], [4.6, 1.0, 25.09], [6.88, 4.99, 25.09], [4.4, 4.97, 25.12], [7.08, 0.98, 25.12], [3.88, 6.99, 26.41], [7.59, 3.0, 26.41], [3.91, 2.97, 26.45], [7.57, 6.96, 26.45], [1.9, 2.94, 27.89], [1.92, 6.93, 27.88], [5.7, 6.98, 27.99], [5.78, 3.0, 28.0], [2.1, 0.94, 29.25], [1.72, 4.95, 29.26], [5.75, 5.0, 29.33], [5.76, 0.99, 29.3], [3.7, 4.99, 30.65], [0.12, 0.94, 30.65], [3.91, 1.01, 30.91], [7.6, 5.0, 30.95], [3.31, 3.09, 32.12], [0.59, 7.08, 32.23], [3.06, 6.93, 31.97], [0.87, 2.89, 31.88], [2.74, 7.74, 54.6], [3.71, 2.74, 54.61], [5.61, 1.88, 53.92], [1.92, 1.73, 53.91], [0.85, 3.77, 53.4], [7.56, 0.73, 53.39], [1.83, 6.72, 51.84], [2.77, 1.77, 51.83], [7.6, 3.75, 51.13], [3.71, 3.81, 51.14], [1.81, 4.82, 50.54], [0.89, 1.77, 50.54], [2.81, 7.76, 49.09], [3.72, 2.83, 49.1], [5.62, 1.8, 48.48], [1.85, 1.75, 48.48], [0.83, 3.76, 47.76], [7.55, 0.72, 47.75], [1.82, 6.7, 46.32], [2.74, 1.76, 46.31], [7.59, 3.74, 45.59], [3.71, 3.79, 45.59], [1.81, 4.83, 44.97], [0.9, 1.77, 44.98], [2.81, 7.76, 43.53], [3.72, 2.83, 43.53], [5.62, 1.8, 42.91], [1.85, 1.75, 42.92], [0.83, 3.76, 42.2], [7.55, 0.72, 42.19], [1.82, 6.7, 40.75], [2.74, 1.76, 40.75], [7.59, 3.74, 40.02], [3.71, 3.79, 40.03], [1.81, 4.83, 39.41], [0.9, 1.77, 39.41], [2.81, 7.76, 37.98], [3.72, 2.84, 37.96], [5.62, 1.81, 37.34], [1.85, 1.76, 37.35], [0.83, 3.78, 36.7], [7.55, 0.72, 36.63], [1.81, 6.72, 35.19], [2.76, 1.76, 35.15], [7.6, 3.73, 34.63], [3.68, 3.8, 34.47], [1.76, 4.76, 34.02], [0.77, 1.79, 34.01], [6.56, 3.76, 54.6], [7.53, 6.73, 54.61], [1.78, 5.87, 53.92], [5.75, 5.72, 53.91], [4.68, 7.76, 53.4], [3.74, 4.72, 53.39], [5.66, 2.73, 51.84], [6.59, 5.76, 51.83], [3.78, 7.74, 51.13], [7.54, 7.79, 51.14], [5.64, 0.83, 50.54], [4.72, 5.76, 50.54], [6.64, 3.77, 49.09], [7.55, 6.82, 49.1], [1.8, 5.79, 48.48], [5.67, 5.74, 48.48], [4.66, 7.75, 47.76], [3.73, 4.71, 47.75], [5.64, 2.71, 46.32], [6.57, 5.75, 46.31], [3.76, 7.73, 45.59], [7.54, 7.78, 45.59], [5.63, 0.84, 44.97], [4.73, 5.76, 44.98], [6.64, 3.77, 43.53], [7.55, 6.82, 43.53], [1.8, 5.79, 42.91], [5.67, 5.74, 42.92], [4.66, 7.75, 42.2], [3.73, 4.71, 42.19], [5.64, 2.71, 40.75], [6.57, 5.75, 40.75], [3.76, 7.73, 40.02], [7.54, 7.78, 40.03], [5.63, 0.84, 39.41], [4.73, 5.76, 39.41], [6.62, 3.77, 37.97], [7.54, 6.83, 37.97], [1.8, 5.81, 37.37], [5.67, 5.75, 37.34], [4.67, 7.76, 36.67], [3.73, 4.71, 36.62], [5.61, 2.69, 35.1], [6.55, 5.76, 35.11], [3.79, 7.71, 34.58], [7.53, 7.78, 34.47], [5.6, 0.73, 33.87], [4.62, 5.76, 33.87]], "largest_force_eV_per_A": 0.043}, "run_times": ["structure search with the learned potential PET-MAD and D3 (168 atoms): 274 s on 16 vCPUs (AMD EPYC).", "r²SCAN+rVV10 potentials and edges of a bulk crystal in our DFT code, 2 runs (12 to 24 atoms): 11 to 14 s each on 16 vCPUs (AMD EPYC, Intel Xeon).", "HSE06 band edges of a bulk crystal in our DFT code (24 atoms): 10 s on 60 vCPUs (AMD EPYC).", "HSE06 band edges of a bulk crystal in our DFT code (12 atoms): 16 s on 16 vCPUs (AMD EPYC).", "r²SCAN+rVV10 relaxation of a slab in our DFT code, 3 runs (72 to 168 atoms): 57 to 2,200 s each on 16 vCPUs (AMD EPYC, Intel Xeon).", "r²SCAN+rVV10 single point of a slab in our DFT code, 3 runs (72 to 168 atoms): 136 to 484 s each on 16 vCPUs (AMD EPYC, Intel Xeon)."]}